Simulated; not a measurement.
{"material": "R-3m PdCoO₂(01-12) on P-31m BaSb₂O₆(11-20)", "family": "metals on semiconductors and insulators", "design": {"substrate": "BaSb2O6", "film": "PdCoO2", "fit": 1}, "method": "One abrupt interface between two stoichiometric slabs in vacuum, at 0 K, with the film strained to the substrate. Indices are on the axes of each space group's standard setting. Each crystal was relaxed beforehand in r²SCAN+rVV10 in VASP. The learned potential PET-MAD ranked its faces and endings, and with D3 chose the arrangement, and but for magnetic metals and some other magnets set the film's thinning and inner displacements and each slab's far face, which DFT holds as they are. r²SCAN+rVV10 in our DFT code (PAW, 480 eV, dipole correction) relaxed up to 6 Å on each side of the interface, and the same atoms of each slab alone, for up to three pairs of endings. The values are those of the pair with the highest work of separation less the cost of its two cuts, which is the potential's less what the bare slabs gain in DFT. Band edges are those of the unstrained bulk crystals in HSE06, plus any spin–orbit shift from r²SCAN in VASP, lined up by the atoms' potentials in each slab's middle, and followed to the interface along any field there.", "check_against_measurements": {"summary": "The barriers were compared with published measurements on 249 pairs, whatever face was measured and with a pair's two barriers related by its measured gap, and were 0.45 eV off for electrons and 0.53 for holes (root mean square), with the largest misses on wide gaps. Their differences between two substrates under one metal beat predicting none, though for electrons only narrowly without the gaps of over 5 eV, but those between two metals on one substrate didn't: they were 0.44 eV off against 0.38, though 70% of those measured at 0.2 eV or more had the right sign. The works were compared with those of 62 pairs, mostly from liquid drops on ceramics or glass and then raised by 28% (the median by which the solid metals' calculated surface energies exceed their liquids' measured surface tensions), and were 0.76 J/m² too high on average, most of all on nitrides, SiC and diamond, and their differences were worse than predicting none (1.04 against 0.54 J/m²). The dipole is unchecked. Where two metals' barriers were calculated to differ by 0.65 eV or more, the measured difference was typically a third of that, so a ranking of metals is the calculation's, and may not hold in real contacts. The 25 electron barriers that were calculated at 0.6 eV or less, with 1.5 eV or more for holes, were 0.5 eV too low on average. About a fifth of the library was added after this comparison: most of its magnets, ordered alloys and semimetals, every crystal of over 24 atoms, and those with Pr, Nd or a noble gas. Eleven electron barriers with those metals, seven of them Cr's, were then 0.77 eV off, or 0.43 without Cr on BN, which was 2.2 eV too low. Three more were stopped unfinished.", "properties": {"electron barrier": {"bar": "missed, with an error in a change of substrate of 0.63 eV, against a bar of 0.40 and 1.31 for predicting no change", "least_change_taken_as_resolved": "0.65 eV"}, "hole barrier": {"bar": "missed, with an error in a change of substrate of 0.80 eV, against a bar of 0.40 and 1.71 for predicting no change", "least_change_taken_as_resolved": "0.8 eV"}}, "failed": {"a barrier's change between two metals on one substrate": "an error of 0.44 eV, against a bar of 0.40 and 0.38 for predicting no change", "work of separation": "an error in a change of 1.04 J/m², against a bar of 0.45 and 0.54 for predicting no change"}}, "warnings": ["Nothing tests how far the two crystals would react in time, or whether this interface could be grown. Other faces, endings or oxygen contents can give very different values."], "caution": "Some of these results are doubtful; see the notes after them.", "substrate": {"formula": "BaSb2O6", "space_group": "P-31m", "lattice_lengths_A": [5.313, 5.313, 5.758], "face": "(11-20)", "cells_in_the_ending": 1, "outer_planes_before_relaxing": "O₂, O at 0.4 Å, BaSb₂ at 1.0 Å, O at 1.6 Å", "on_the_relaxed_bare_face": "each element's outermost atom lies at a depth of 0.0 Å for O, 1.0 Å for Ba and 1.1 Å for Sb", "hse06_gap_eV": 4.87, "r2scan_rvv10_gap_without_spin_orbit_coupling_eV": 3.77, "spin_orbit_coupling_included": true, "bare_ionisation_energy_eV": 8.59, "bare_electron_affinity_eV": 3.73}, "film": {"formula": "PdCoO2", "space_group": "R-3m", "lattice_lengths_A": [2.817, 2.817, 17.74], "face": "(01-12)", "cells_in_the_ending": 1, "outer_planes_before_relaxing": "O, PdCo at 0.5 Å, O at 1.1 Å, O at 2.4 Å", "on_the_relaxed_bare_face": "each element's outermost atom lies at a depth of 0.0 Å for O, 0.5 Å for Co and 0.5 Å for Pd", "note": "The lattice lengths are the unstrained crystal's, and the bare levels the strained film's.", "bare_work_function_eV": 5.03}, "fit": "6 cells of PdCoO₂(01-12) on 2 of BaSb₂O₆(11-20), with [2-1-10] along [0001], in 106.0 Å² and 246 atoms; the film is strained by +2.2% and +0.0% in the plane and −0.8% along its normal", "values": {"electron_barrier_eV": 1.7, "hole_barrier_eV": 3.16, "work_of_separation_J_per_m2": 1.4, "shortest_distance_across_A": 1.84, "interface_dipole_eV": -0.41}, "standard_errors": {}, "definitions": {"electron_barrier_eV": "The substrate's conduction edge less the Fermi level.", "hole_barrier_eV": "The Fermi level less the substrate's valence edge.", "work_of_separation_J_per_m2": "The energy to part the interface into two relaxed slabs, with the film still strained.", "shortest_distance_across_A": "The shortest distance between an atom of the substrate and one of the film.", "interface_dipole_eV": "How far joining raises the film's levels against the substrate's, from where a common vacuum level puts them."}, "search": ["the learned potential PET-MAD, with D3's dispersion, relaxed 32 placings, and has a work of separation of 1.37 J/m² for this one", "BaSb₂O₆ ends, before relaxing and in one cell of its face, in O₂, O at 0.4 Å, BaSb₂ at 1.0 Å, O at 1.6 Å", "PdCoO₂ ends, before relaxing and in one cell of its face, in O, PdCo at 0.5 Å, O at 1.1 Å, O at 2.4 Å"], "other_endings": [], "bonding": "shortest distance across 1.84 Å (Co–O, the film's atom first); contacts within 1.17 times their covalent radii and 0.7 Å of both atoms' shortest: Co–O 2.8 per nm² at 1.84–1.93 Å, O–Sb 1.9 per nm² at 2.08–2.13 Å, Pd–O 1.9 per nm² at 2.12–2.20 Å, O–Ba 0.9 per nm² at 2.64 Å, Pd–Sb 1.9 per nm² at 2.66–2.76 Å, Co–Ba 0.9 per nm² at 3.88 Å", "structure": {"cell_A": [[5.758, 0.0, 0.0], [0.0, 18.406, 0.0], [0.0, 0.0, 43.2]], "symbols": "O O O Ba Sb Sb O O O O O O Ba Sb Sb O O O O O O Ba Sb Sb O O O O O O Ba Sb Sb O O O O O O Ba Sb Sb O O O O O O Ba Sb Sb O O O O O O Ba Sb Sb O O O O O O Ba Sb Sb O O O O O O Ba Sb Sb O O O O O O Ba Sb Sb O O O O O O Ba Sb Sb O O O O O O Ba Sb Sb O O O O O O Ba Sb Sb O O O O O O Ba Sb Sb O O O O Co Pd O O Co Pd O O Co Pd O O Co Pd O O Co Pd O O Co Pd O O Co Pd O O Co Pd O O Co Pd O O Co Pd O O Co Pd O O Co Pd O O Co Pd O O Co Pd O O Co Pd O O Co Pd O O Co Pd O O Co Pd O O Co Pd O O Co Pd O O Co Pd O O Co Pd O O Co Pd O O Co Pd O O Co Pd O O Co Pd O O Co Pd O O Co Pd O O Co Pd O O Co Pd O", "substrate_atoms": 126, "positions_from_the_learned_potential_A": [[3.98, 1.76, 6.85], [3.97, 7.44, 6.85], [4.52, 4.6, 7.67], [5.62, 9.2, 7.88], [3.29, 6.14, 7.98], [3.29, 3.06, 7.98], [2.01, 4.6, 8.05], [1.86, 7.27, 8.92], [1.86, 1.93, 8.92], [4.15, 6.41, 9.72], [4.15, 2.8, 9.73], [3.99, 9.2, 9.97], [0.18, 4.6, 10.4], [2.88, 1.54, 10.61], [2.88, 7.66, 10.61], [1.72, 9.2, 11.15], [1.75, 2.83, 11.63], [1.75, 6.38, 11.63], [4.0, 1.77, 12.25], [4.0, 7.43, 12.25], [4.0, 4.6, 12.66], [0.0, 9.2, 13.27], [2.88, 6.14, 13.27], [2.88, 3.07, 13.27], [1.76, 4.6, 13.89], [1.76, 7.43, 14.29], [1.76, 1.77, 14.29], [4.0, 6.37, 14.91], [4.0, 2.83, 14.91], [4.0, 9.2, 15.31], [0.0, 4.6, 15.93], [2.88, 1.53, 15.93], [2.88, 7.67, 15.93], [1.76, 9.2, 16.54], [1.76, 2.83, 16.95], [1.76, 6.37, 16.95], [4.0, 1.77, 17.57], [4.0, 7.43, 17.57], [4.0, 4.6, 17.97], [0.0, 9.2, 18.59], [2.88, 6.14, 18.59], [2.88, 3.07, 18.59], [1.76, 4.6, 19.2], [1.84, 7.53, 19.56], [1.84, 1.69, 19.61], [4.01, 6.38, 20.24], [4.02, 2.84, 20.25], [4.11, 9.24, 20.8], [5.64, 4.59, 21.43], [2.91, 1.55, 21.29], [2.89, 7.68, 21.24], [1.77, 9.25, 21.78], [1.64, 2.75, 22.21], [1.59, 6.48, 22.12], [3.91, 1.91, 23.01], [3.84, 7.38, 22.99], [3.69, 4.68, 23.38], [5.7, 18.4, 23.55], [2.48, 6.18, 23.88], [2.55, 3.13, 23.96], [1.22, 4.63, 24.16], [1.55, 7.65, 24.7], [1.51, 1.72, 24.77], [3.98, 10.97, 6.85], [3.97, 16.64, 6.85], [4.52, 13.8, 7.67], [5.62, 18.4, 7.88], [3.29, 15.34, 7.98], [3.29, 12.27, 7.98], [2.01, 13.8, 8.05], [1.86, 16.47, 8.92], [1.86, 11.14, 8.92], [4.15, 15.61, 9.72], [4.15, 12.0, 9.73], [3.99, 0.0, 9.97], [0.18, 13.8, 10.4], [2.88, 10.74, 10.61], [2.88, 16.87, 10.61], [1.72, 18.41, 11.15], [1.75, 12.03, 11.63], [1.75, 15.58, 11.63], [4.0, 10.97, 12.25], [4.0, 16.64, 12.25], [4.0, 13.8, 12.66], [0.0, 18.41, 13.27], [2.88, 15.34, 13.27], [2.88, 12.27, 13.27], [1.76, 13.8, 13.89], [1.76, 16.64, 14.29], [1.76, 10.97, 14.29], [4.0, 15.57, 14.91], [4.0, 12.04, 14.91], [4.0, 18.41, 15.31], [0.0, 13.8, 15.93], [2.88, 10.74, 15.93], [2.88, 16.87, 15.93], [1.76, 18.41, 16.54], [1.76, 12.04, 16.95], [1.76, 15.57, 16.95], [4.0, 10.97, 17.57], [4.0, 16.64, 17.57], [4.0, 13.8, 17.97], [0.0, 18.41, 18.59], [2.88, 15.34, 18.59], [2.88, 12.27, 18.59], [1.76, 13.8, 19.2], [1.82, 16.67, 19.62], [1.79, 10.97, 19.63], [4.03, 15.55, 20.24], [4.02, 12.06, 20.23], [4.14, 18.4, 20.84], [5.66, 13.75, 21.35], [2.9, 10.78, 21.26], [2.93, 16.84, 21.26], [1.82, 18.36, 21.85], [1.7, 12.04, 22.27], [1.71, 15.49, 22.19], [4.02, 11.17, 22.9], [3.93, 16.48, 22.98], [3.88, 13.76, 23.75], [5.68, 9.21, 23.52], [2.62, 15.27, 23.91], [2.65, 12.12, 24.02], [1.48, 13.71, 24.57], [1.58, 16.47, 24.94], [1.91, 10.48, 24.72], [3.04, 11.07, 36.35], [1.6, 10.03, 35.83], [3.04, 12.95, 35.8], [3.04, 8.81, 35.41], [1.6, 10.38, 34.03], [3.04, 9.25, 33.55], [1.6, 12.32, 33.52], [1.6, 8.12, 33.03], [3.04, 9.73, 31.72], [1.6, 8.6, 31.21], [3.04, 11.66, 31.21], [3.04, 7.47, 30.69], [1.59, 9.07, 29.38], [3.02, 7.93, 28.86], [1.6, 11.02, 28.9], [1.6, 12.95, 28.34], [3.03, 8.38, 27.0], [1.56, 13.38, 26.51], [3.08, 10.32, 26.57], [3.1, 12.27, 26.05], [3.04, 4.93, 36.35], [1.6, 3.89, 35.83], [3.04, 6.82, 35.8], [3.04, 2.68, 35.41], [1.6, 4.25, 34.03], [3.04, 3.12, 33.55], [1.6, 6.19, 33.52], [1.6, 1.99, 33.03], [3.04, 3.59, 31.72], [1.6, 2.46, 31.21], [3.04, 5.53, 31.21], [3.04, 1.33, 30.71], [1.61, 2.93, 29.39], [3.04, 1.8, 28.89], [1.62, 4.87, 28.88], [1.6, 6.8, 28.35], [3.05, 2.23, 27.05], [1.56, 7.22, 26.5], [3.09, 4.12, 26.49], [3.05, 6.08, 25.92], [3.04, 17.2, 36.35], [1.6, 16.16, 35.83], [3.04, 0.68, 35.8], [3.04, 14.95, 35.41], [1.6, 16.52, 34.03], [3.04, 15.39, 33.55], [1.6, 0.05, 33.52], [1.6, 14.26, 33.03], [3.04, 15.86, 31.72], [1.6, 14.73, 31.21], [3.04, 17.8, 31.21], [3.04, 13.6, 30.68], [1.6, 15.2, 29.38], [3.03, 14.08, 28.85], [1.61, 17.15, 28.91], [1.62, 0.66, 28.37], [3.04, 14.56, 26.98], [1.63, 1.11, 26.53], [3.12, 16.55, 26.58], [3.15, 0.03, 26.07], [0.16, 11.07, 36.35], [4.48, 10.03, 35.83], [0.16, 12.95, 35.8], [0.16, 8.81, 35.41], [4.48, 10.38, 34.03], [0.16, 9.25, 33.55], [4.48, 12.32, 33.52], [4.48, 8.12, 33.03], [0.16, 9.73, 31.72], [4.48, 8.6, 31.21], [0.16, 11.66, 31.21], [0.16, 7.46, 30.7], [4.47, 9.07, 29.38], [0.16, 7.93, 28.86], [4.45, 10.99, 28.86], [4.47, 12.94, 28.36], [0.14, 8.39, 27.01], [4.51, 13.38, 26.57], [0.14, 10.39, 26.64], [0.11, 12.26, 26.11], [0.16, 4.93, 36.35], [4.48, 3.89, 35.83], [0.16, 6.82, 35.8], [0.16, 2.68, 35.41], [4.48, 4.25, 34.03], [0.16, 3.12, 33.55], [4.48, 6.19, 33.52], [4.48, 1.99, 33.03], [0.16, 3.59, 31.72], [4.48, 2.46, 31.21], [0.16, 5.53, 31.21], [0.16, 1.33, 30.71], [4.49, 2.94, 29.39], [0.18, 1.8, 28.88], [4.47, 4.86, 28.89], [4.45, 6.8, 28.38], [0.19, 2.27, 27.06], [4.48, 7.19, 26.58], [0.16, 4.25, 26.63], [0.1, 6.12, 26.12], [0.16, 17.2, 36.35], [4.48, 16.16, 35.83], [0.16, 0.68, 35.8], [0.16, 14.95, 35.41], [4.48, 16.52, 34.03], [0.16, 15.39, 33.55], [4.48, 0.05, 33.52], [4.48, 14.26, 33.03], [0.16, 15.86, 31.72], [4.48, 14.73, 31.21], [0.16, 17.8, 31.21], [0.16, 13.6, 30.7], [4.48, 15.2, 29.38], [0.16, 14.07, 28.87], [4.48, 17.12, 28.88], [4.49, 0.67, 28.43], [0.16, 14.53, 27.03], [4.5, 1.07, 26.65], [0.12, 16.51, 26.65], [0.12, 0.0, 26.15]], "relaxed_positions_A": [[3.98, 1.76, 6.85], [3.97, 7.44, 6.85], [4.52, 4.6, 7.67], [5.62, 9.2, 7.88], [3.29, 6.14, 7.98], [3.29, 3.06, 7.98], [2.01, 4.6, 8.05], [1.86, 7.27, 8.92], [1.86, 1.93, 8.92], [4.15, 6.41, 9.72], [4.15, 2.8, 9.73], [3.99, 9.2, 9.97], [0.18, 4.6, 10.4], [2.88, 1.54, 10.61], [2.88, 7.66, 10.61], [1.72, 9.2, 11.15], [1.75, 2.83, 11.63], [1.75, 6.38, 11.63], [4.0, 1.77, 12.25], [4.0, 7.43, 12.25], [4.0, 4.6, 12.66], [0.0, 9.2, 13.27], [2.88, 6.14, 13.27], [2.88, 3.07, 13.27], [1.76, 4.6, 13.89], [1.76, 7.43, 14.29], [1.76, 1.77, 14.29], [4.0, 6.37, 14.91], [4.0, 2.83, 14.91], [4.0, 9.2, 15.31], [0.0, 4.6, 15.93], [2.88, 1.53, 15.93], [2.88, 7.67, 15.93], [1.76, 9.2, 16.54], [1.76, 2.83, 16.95], [1.76, 6.37, 16.95], [4.0, 1.77, 17.57], [4.0, 7.43, 17.57], [4.0, 4.6, 17.97], [0.0, 9.2, 18.59], [2.88, 6.14, 18.59], [2.88, 3.07, 18.59], [1.76, 4.6, 19.2], [1.85, 7.54, 19.53], [1.82, 1.7, 19.57], [4.01, 6.39, 20.23], [3.99, 2.81, 20.23], [4.13, 9.24, 20.81], [5.62, 4.58, 21.42], [2.87, 1.51, 21.25], [2.89, 7.7, 21.21], [1.8, 9.27, 21.76], [1.6, 2.72, 22.16], [1.58, 6.51, 22.07], [3.86, 1.93, 22.96], [3.84, 7.36, 22.95], [3.66, 4.66, 23.32], [5.63, 18.44, 23.43], [2.46, 6.16, 23.82], [2.51, 3.11, 23.9], [1.2, 4.63, 24.07], [1.54, 7.63, 24.66], [1.49, 1.71, 24.73], [3.98, 10.97, 6.85], [3.97, 16.64, 6.85], [4.52, 13.8, 7.67], [5.62, 18.4, 7.88], [3.29, 15.34, 7.98], [3.29, 12.27, 7.98], [2.01, 13.8, 8.05], [1.86, 16.47, 8.92], [1.86, 11.14, 8.92], [4.15, 15.61, 9.72], [4.15, 12.0, 9.73], [3.99, 0.0, 9.97], [0.18, 13.8, 10.4], [2.88, 10.74, 10.61], [2.88, 16.87, 10.61], [1.72, 18.41, 11.15], [1.75, 12.03, 11.63], [1.75, 15.58, 11.63], [4.0, 10.97, 12.25], [4.0, 16.64, 12.25], [4.0, 13.8, 12.66], [0.0, 18.41, 13.27], [2.88, 15.34, 13.27], [2.88, 12.27, 13.27], [1.76, 13.8, 13.89], [1.76, 16.64, 14.29], [1.76, 10.97, 14.29], [4.0, 15.57, 14.91], [4.0, 12.04, 14.91], [4.0, 18.41, 15.31], [0.0, 13.8, 15.93], [2.88, 10.74, 15.93], [2.88, 16.87, 15.93], [1.76, 18.41, 16.54], [1.76, 12.04, 16.95], [1.76, 15.57, 16.95], [4.0, 10.97, 17.57], [4.0, 16.64, 17.57], [4.0, 13.8, 17.97], [0.0, 18.41, 18.59], [2.88, 15.34, 18.59], [2.88, 12.27, 18.59], [1.76, 13.8, 19.2], [1.81, 16.65, 19.62], [1.82, 10.94, 19.6], [4.05, 15.57, 20.22], [4.03, 12.07, 20.22], [4.1, 18.38, 20.81], [5.58, 13.82, 21.57], [2.92, 10.8, 21.25], [2.91, 16.79, 21.28], [1.78, 18.33, 21.79], [1.71, 12.05, 22.24], [1.83, 15.38, 22.21], [4.03, 11.21, 22.89], [3.88, 16.55, 22.99], [3.89, 13.79, 23.92], [5.67, 9.21, 23.46], [2.58, 15.41, 24.08], [2.66, 12.17, 23.98], [1.46, 13.68, 24.57], [0.96, 16.35, 24.58], [1.91, 10.49, 24.66], [3.04, 11.0, 36.28], [1.6, 9.96, 35.76], [3.04, 12.89, 35.72], [3.04, 8.74, 35.34], [1.6, 10.32, 33.96], [3.04, 9.18, 33.48], [1.6, 12.26, 33.44], [1.6, 8.06, 32.96], [3.04, 9.66, 31.65], [1.6, 8.53, 31.14], [3.04, 11.6, 31.13], [3.03, 7.39, 30.62], [1.59, 9.01, 29.32], [3.02, 7.87, 28.79], [1.59, 10.95, 28.85], [1.59, 12.88, 28.29], [3.02, 8.32, 26.94], [1.54, 13.31, 26.46], [3.08, 10.28, 26.51], [3.08, 12.21, 26.02], [3.04, 4.86, 36.28], [1.6, 3.82, 35.76], [3.04, 6.75, 35.72], [3.04, 2.61, 35.34], [1.6, 4.18, 33.96], [3.04, 3.05, 33.48], [1.6, 6.12, 33.44], [1.6, 1.92, 32.96], [3.04, 3.53, 31.65], [1.6, 2.39, 31.14], [3.04, 5.46, 31.13], [3.04, 1.26, 30.64], [1.61, 2.87, 29.32], [3.03, 1.73, 28.82], [1.61, 4.81, 28.82], [1.59, 6.73, 28.3], [3.04, 2.17, 26.99], [1.56, 7.16, 26.44], [3.08, 4.06, 26.42], [3.05, 6.03, 25.86], [3.04, 17.14, 36.28], [1.6, 16.1, 35.76], [3.04, 0.61, 35.72], [3.04, 14.88, 35.34], [1.6, 16.45, 33.96], [3.04, 15.32, 33.48], [1.6, -0.02, 33.44], [1.6, 14.19, 32.96], [3.04, 15.8, 31.65], [1.6, 14.66, 31.14], [3.04, 17.73, 31.13], [3.04, 13.53, 30.62], [1.6, 15.14, 29.32], [3.03, 14.01, 28.78], [1.62, 17.08, 28.84], [1.61, 0.59, 28.31], [3.02, 14.48, 26.95], [1.61, 1.05, 26.45], [3.1, 16.44, 26.47], [3.11, -0.04, 25.95], [0.16, 11.0, 36.28], [4.48, 9.96, 35.76], [0.16, 12.89, 35.72], [0.16, 8.74, 35.34], [4.48, 10.32, 33.96], [0.16, 9.18, 33.48], [4.48, 12.26, 33.44], [4.48, 8.06, 32.96], [0.16, 9.66, 31.65], [4.48, 8.53, 31.14], [0.16, 11.6, 31.13], [0.16, 7.4, 30.63], [4.47, 9.01, 29.31], [0.15, 7.87, 28.8], [4.45, 10.92, 28.78], [4.46, 12.88, 28.26], [0.14, 8.33, 26.97], [4.49, 13.34, 26.47], [0.13, 10.34, 26.59], [0.09, 12.2, 26.03], [0.16, 4.86, 36.28], [4.48, 3.82, 35.76], [0.16, 6.75, 35.72], [0.16, 2.61, 35.34], [4.48, 4.18, 33.96], [0.16, 3.05, 33.48], [4.48, 6.12, 33.44], [4.48, 1.92, 32.96], [0.16, 3.53, 31.65], [4.48, 2.39, 31.14], [0.16, 5.46, 31.13], [0.16, 1.26, 30.64], [4.48, 2.87, 29.32], [0.17, 1.73, 28.81], [4.46, 4.8, 28.81], [4.45, 6.74, 28.31], [0.17, 2.21, 27.01], [4.49, 7.14, 26.51], [0.14, 4.19, 26.57], [0.09, 6.07, 26.05], [0.16, 17.14, 36.28], [4.48, 16.1, 35.76], [0.16, 0.61, 35.72], [0.16, 14.88, 35.34], [4.48, 16.45, 33.96], [0.16, 15.32, 33.48], [4.48, -0.02, 33.44], [4.48, 14.19, 32.96], [0.16, 15.8, 31.65], [4.48, 14.66, 31.14], [0.16, 17.73, 31.13], [0.16, 13.53, 30.62], [4.47, 15.14, 29.3], [0.15, 14.01, 28.79], [4.49, 17.06, 28.8], [4.49, 0.6, 28.35], [0.15, 14.49, 26.96], [4.47, 1.0, 26.57], [0.14, 16.47, 26.54], [0.12, -0.04, 26.06]], "largest_force_eV_per_A": 0.049}, "notes_on_the_results": {"known_limit": "Against measurements of liquid metals on crystals with a gap, this method's works of separation did worse than predicting no change. They are those of ideal, clean faces, and can be many times the measured ones, above all on diamond, SiC and nitrides. "}, "run_times": ["structure search with the learned potential PET-MAD and D3 (246 atoms): 520 s on 16 vCPUs (AMD EPYC).", "r²SCAN+rVV10 potentials and edges of a bulk crystal in our DFT code (9 atoms): 5 s on 16 vCPUs (AMD EPYC).", "HSE06 band edges of a bulk crystal in our DFT code (9 atoms): 8 s on 16 vCPUs (AMD EPYC).", "r²SCAN+rVV10 relaxation of a slab in our DFT code, 4 runs (120 to 246 atoms): 276 to 3,975 s each on 16 vCPUs (Intel Xeon).", "r²SCAN+rVV10 single point of a slab in our DFT code (246 atoms): 642 s on 60 vCPUs (Intel Xeon).", "r²SCAN+rVV10 single point of a slab in our DFT code, 2 runs (120 to 126 atoms): 243 to 467 s each on 16 vCPUs (Intel Xeon)."]}